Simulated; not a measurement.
{"formula": "Mg2InN", "space_group": "Cmcm", "property": "Bader charges", "method": {"name": "r²SCAN, with Bader's analysis of the density", "program": "our DFT code", "known_error": "In our tests on over 100 crystals, our DFT code's and VASP's mean charges of an element differed by 0.01 e in the median, and by about 0.3 e at most, in perchlorates, where our DFT code's match a calculation with all the electrons."}, "notes": ["A Bader charge is not an oxidation state: in a salt it's usually smaller, and in an alloy it also counts how the atoms share the space.", "Our own script averages the atoms' charges, and gives any maximum of the density on a bond between two like atoms of a non-metal or metalloid to those atoms.", "Electrons between the atoms, as in an electride, count as an atom's unless the density has a maximum there."], "values": {"mean_charges_e": {"Mg": 1.64, "In": -0.78, "N": -2.5}, "mean_basin_volumes_Å3": {"Mg": 6.0, "In": 33.8, "N": 21.3}}, "structure": {"cell": {"a": 3.19, "b": 19.64, "c": 4.287}, "sites": [["Mg", "4c", 0, 0.1338, 0.25], ["Mg", "4c", 0, 0.275, 0.25], ["In", "4c", 0, 0.4516, 0.25], ["N", "4c", 0, 0.703, 0.25]], "relaxed_in": "r²SCAN", "starting_structure": "a guess, made by putting other elements into another crystal's structure, and relaxing or resizing it with learned potentials"}, "ground_state": {"method": "r²SCAN", "program": "our DFT code", "energy_above_hull_meV_per_atom": 61, "magnetic_order": "none"}, "run_times": {"this_property": ["Our DFT code, r²SCAN single point with Bader charges (8 atoms, 630 k-points): 17 s on 4 vCPUs (AMD EPYC)."]}}